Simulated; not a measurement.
{"property": "ideal strength in uniaxial strain", "host": "CoAl", "host_structure": "B2", "load": "uniaxial strain normal to (1 1 1)", "series": ["Ideal strengths of B2 CoAl", "The ideal strength of B2 crystals in uniaxial strain normal to (1 1 1)"], "definition": "The crystal is stretched along z, the normal to (1 1 1), with that plane's lattice held, as in a film on a rigid substrate. Its atoms relax, and its planes may slide. The x axis is along [1 -1 0]. The ideal strength is the first peak of the true stress against the engineering strain, along a path that keeps the cell's periodicity and the symmetry that the load leaves. It is an upper bound for a crystal with no defects, and real ones usually fail far below it.", "method": "r²SCAN, PBEsol and RPBE each relaxed the crystal and followed its own path, in VASP 6.6.1 (a patched build), in a cell of 2 atoms with 6,750 k-points and Methfessel–Paxton smearing of 0.2 eV. All values are from plane waves to 600 eV and the PAW datasets Co_sv_GW and Al. Stresses were corrected for the basis's Pulay stress. An optimiser of ours relaxed whatever the load's symmetry leaves free, until what was left should change the stress by about 1% or 0.02 GPa, though a point, even the peak, can be some 6% high where the crystal is about to give way. A fall of under 2% or 0.12 GPa isn't counted as a peak. The peak is the highest calculated point, so its strain can be off by half a step, and its stress can be about 2% low. The runs had no spin. r²SCAN's path was tested near its highest stress, and further back if it was unstable there. The test took the phonons by finite displacements (Phonopy), at the 16 wavevectors of a supercell of 32 atoms with 200 k-points, and long waves in every direction from the elastic constants under that stress. It misses instabilities at other wavevectors, and any that has healed by that strain. Wavevectors are in the conventional cell's reciprocal vectors. There is no spin–orbit coupling, zero-point motion or temperature.", "known_errors": "Values of this sort haven't been checked against measurements. In a sample of cases, a finer k-mesh with less smearing moved most peaks by under 1%, but several metals' by up to 7%. Where a curve pauses, the mesh can also decide whether that pause counts as the first peak, and so change the value severalfold. Single points in a second code, our DFT code, on the same structures gave most peak stresses within 2%, and all over 1 GPa within 6%. A metal's first slope is less certain than its peak. ", "doubts": ["Some of these results are doubtful; see the notes after them."], "peak_stress_GPa": {"r2SCAN": 37.0, "PBEsol": 33.7, "RPBE": 29.2}, "agreement": "The methods span 7.8 GPa, or 23% of their mean size.", "strain_at_the_peak_percent": {"r2SCAN": 27.0, "PBEsol": 27.0, "RPBE": 27.0}, "how_the_path_ends": {"r2SCAN, PBEsol and RPBE": "The stress passes through a smooth peak."}, "earlier_instability": "In r²SCAN no tested phonon or long wave is clearly unstable at a strain of 21.0%, where the stress is 98% of its highest.", "peak_stress_over_modulus_under_this_load_r2SCAN": 0.088, "unstrained_crystal": {"space_group": "Pm-3m (221)", "conventional_cell_to_which_the_indices_refer": {"r2SCAN": {"a_ang": 2.82}, "PBEsol": {"a_ang": 2.824}, "RPBE": {"a_ang": 2.873}}, "modulus_under_this_load_from_the_elastic_constants_r2SCAN_GPa": 420, "the_same_from_a_parabola_through_the_path's_first_three_points_r2SCAN_GPa": 418, "structure_r2SCAN": {"cell_ang": [[1.994, 1.151, 1.628], [-1.994, 1.151, 1.628], [0.0, -2.302, 1.628]], "atoms_ang": ["Co 0.000 0.000 0.000", "Al 0.000 0.000 2.442"]}}, "path_r2SCAN": {"columns": ["strain_percent", "stress_GPa", "energy_meV_per_atom", "volume_change_percent", "the_Co–Al_bond_that_stretches_most_ang"], "rows": ["0.0 | 0.0 | 0.0 | 0.0 | 2.442", "1.2 | 4.77 | 1.9 | 1.2 | 2.471", "3.0 | 11.0 | 11.8 | 3.0 | 2.515", "6.0 | 19.4 | 43.8 | 6.0 | 2.589", "9.0 | 25.5 | 90.9 | 9.0 | 2.662", "12.0 | 29.9 | 149.0 | 12.0 | 2.735", "15.0 | 33.0 | 214.9 | 15.0 | 2.808", "18.0 | 34.9 | 286.0 | 18.0 | 2.882", "21.0 | 36.1 | 360.3 | 21.0 | 2.955", "24.0 | 36.8 | 436.6 | 24.0 | 3.028", "27.0 | 37.0 | 513.6 | 27.0 | 3.101", "30.0 | 36.9 | 590.8 | 30.0 | 3.175", "33.0 | 36.6 | 667.6 | 33.0 | 3.248", "36.0 | 36.2 | 743.6 | 36.0 | 3.321"]}, "tests_of_stability_r2SCAN": {"columns": ["strain_percent", "lowest_phonon", "stiffness_of_the_softest_long_wave_GPa"], "rows": ["21.0 | 2.21 THz at q = (0, 0.5, 0.5) | 17.0"]}, "path_PBEsol_strain_percent_and_stress_GPa": "0.0 -0.01; 1.2 4.49; 3.0 10.3; 6.0 18.1; 9.0 23.7; 12.0 27.7; 15.0 30.5; 18.0 32.1; 21.0 33.1; 24.0 33.6; 27.0 33.7; 30.0 33.7; 33.0 33.4; 36.0 33.0", "path_RPBE_strain_percent_and_stress_GPa": "0.0 0.05; 1.2 3.99; 3.0 9.14; 6.0 15.9; 9.0 20.8; 12.0 24.3; 15.0 26.6; 18.0 28.0; 21.0 28.7; 24.0 29.1; 27.0 29.2; 30.0 29.1; 33.0 28.8; 36.0 28.5", "at_the_highest_stress_r2SCAN": {"space_group": "R-3m (166)", "stresses_xx_yy_zz_yz_xz_xy_GPa_tension_positive": [15.4, 15.4, 37.0, 0.0, 0.0, 0.0], "bonds_in_the_cell_with_their_lengths_unstrained_and_here_ang": ["2 Co–Al: 2.44 to 3.10", "3 Co–Co: 2.82 to 3.09", "3 Al–Al: 2.82 to 3.09", "6 Co–Al: 2.44 to 2.52"], "structure": {"cell_ang": [[1.994, 1.151, 2.068], [-1.994, 1.151, 2.068], [0.0, -2.302, 2.068]], "atoms_ang": ["Co 0.000 0.000 0.000", "Al 0.000 0.000 3.101"]}}, "notes_on_the_results": {"doubts": ["At the highest stress, r²SCAN has a state with moments of up to 1.02 μB that is 50.2 meV an atom lower. On the same structure its stress is about 30.5 GPa, against 37.0 without spin.", "That order isn't included."]}, "run_times": ["r²SCAN relaxation of the crystal, in VASP (2 atoms): 185 s on 16 vCPUs (Intel Xeon).", "r²SCAN relaxations along the path, in VASP (2 atoms): 692 s on 16 vCPUs (AMD EPYC).", "r²SCAN single point at the peak, and a trial of moments, in VASP (2 atoms): 262 s on 16 vCPUs (AMD EPYC).", "r²SCAN phonons and stiffness of the unstrained crystal, in VASP (32 atoms): 1,684 s on 32 vCPUs (AMD EPYC).", "r²SCAN phonons and stiffness of the strained crystal, in VASP (32 atoms): 4,315 s on 32 vCPUs (AMD EPYC).", "PBEsol relaxation of the crystal, in VASP (2 atoms): 27 s on 16 vCPUs (Intel Xeon).", "PBEsol relaxations along the path, in VASP (2 atoms): 232 s on 16 vCPUs (AMD EPYC).", "RPBE relaxation of the crystal, in VASP (2 atoms): 32 s on 16 vCPUs (Intel Xeon).", "RPBE relaxations along the path, in VASP (2 atoms): 191 s on 16 vCPUs (AMD EPYC)."]}